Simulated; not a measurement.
{"formula": "Cs2Ti6O13", "space_group": "C2/m", "property": "Bader charges", "method": {"name": "r²SCAN, with Bader's analysis of the density", "program": "our DFT code", "known_error": "In our tests on over 100 crystals, our DFT code's and VASP's mean charges of an element differed by 0.01 e in the median, and by about 0.3 e at most, in perchlorates, where our DFT code's match a calculation with all the electrons."}, "notes": ["Sites are numbered by element in the order of the structure's list, and are given only where an element's atoms differ by 0.05 e or more.", "A Bader charge is not an oxidation state: in a salt it's usually smaller, and in an alloy it also counts how the atoms share the space.", "Our own script averages the atoms' charges, and gives any maximum of the density on a bond between two like atoms of a non-metal or metalloid to those atoms.", "The remaining notes are on the crystal's structure and ground state.", "The gap in r²SCAN is typically 20 to 30% too narrow, by our tests."], "values": {"mean_charges_e": {"Cs": 0.87, "Ti": 2.32, "O": -1.21}, "charges_of_unlike_sites_e": {"O1": -1.19, "O2": -1.16, "O3": -1.17, "O4": -1.13, "O5": -1.28, "O6": -1.28, "O7": -1.22}, "mean_basin_volumes_Å3": {"Cs": 31.1, "Ti": 7.1, "O": 13.6}}, "structure": {"cell": {"a": 16.5, "b": 3.837, "c": 9.125, "beta": 101.89}, "sites": [["Cs", "4i", 0.4577, 0, 0.266], ["Ti", "4i", 0.1142, 0, 0.092], ["Ti", "4i", 0.1786, 0, 0.4363], ["Ti", "4i", 0.2362, 0, 0.7851], ["O", "2a", 0, 0, 0], ["O", "4i", 0.0883, 0, 0.2854], ["O", "4i", 0.1455, 0, 0.6129], ["O", "4i", 0.1723, 0, 0.9168], ["O", "4i", 0.2373, 0, 0.2354], ["O", "4i", 0.2963, 0, 0.5722], ["O", "4i", 0.3589, 0, 0.8956]], "relaxed_in": "r²SCAN", "starting_structure": "a guess, made by putting other elements into another crystal's structure, and relaxing or resizing it with learned potentials"}, "ground_state": {"method": "r²SCAN", "program": "our DFT code", "energy_above_hull_meV_per_atom": 3, "magnetic_order": "none"}, "run_times": {"this_property": ["Our DFT code, r²SCAN single point with Bader charges (21 atoms, 150 k-points): 22 s on 16 vCPUs (Intel Xeon)."]}}